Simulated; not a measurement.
{"step": "SiI2(CH3)2* → SiI(CH3)2* + I*", "face": "Cu(111)", "method": "r²SCAN+rVV10 single points in two plane-wave PAW programs, our DFT code and VASP 6.6.1 (at 600 eV, mostly on its GW or hard potentials, with real-space projectors and from a rough start in RPBE), on a saddle and the minima on its two sides, as rev-vdW-DF2 made them from a learned potential's path. They share the slab of 64 atoms, the k-mesh and the smearing. Both values are without spin, so that they can be compared. rev-vdW-DF2 found no moment at the saddle, though r²SCAN may have a lower, magnetic state. The minima needn't be the lowest states of the reactants and products, and a star marks what is adsorbed. This tests the programs, and says nothing of the functional's own error.", "bonded": {"before": "I to 1 Cu (×2)", "top": "I to 2 Cu (×2)", "after": "Si to 2 Cu; I to 3 Cu (×2)"}, "top_above_the_minimum_before_it_eV": {"our DFT code": 0.414, "VASP": 0.426, "difference": "0.012 eV, 2.9% of their mean size"}, "top_above_the_minimum_after_it_eV": {"our DFT code": 2.011, "VASP": 2.01, "difference": "0.001 eV, 0.0% of their mean size"}, "run_times": ["r²SCAN+rVV10 single point on a slab in our DFT code, with a search for lower electronic states, 3 runs (75 atoms): 438 to 720 s each on 16 vCPUs (Intel Xeon)."]}